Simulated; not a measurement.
{"series": "Adsorption of the compounds MF3 on a free monolayer of MoS₂", "what_changes": "the central atom M", "about": "These values are gathered from the members' own records, and the series may have further members that aren't given here. A pair of members is compared in the methods that have both. The methods disagree on it if two put it in opposite orders, each by more than any stated margin, and it's otherwise too close to tell if one is within that margin. Signs are counted likewise. A percentage is null where the mean size is within the margin. Agreement between methods doesn't show that they're right.", "quantities": [{"quantity": "adsorption energy, in eV", "methods_and_checks": ["Plane-wave PAW DFT, with one adsorbate in a periodic slab's cell. A learned potential proposed the poses, r²SCAN+rVV10 relaxed the best, and the other functionals took its lowest structure, which they relaxed again on metals and left as it was elsewhere, so another form may be lower in them. Each value is for the lowest structure found in which the adsorbate stays whole, counted from the clean slab and the free adsorbate, and is negative for binding. A member that reacted in every start, or in effect in its lowest structure, is missing. Reactions weren't searched for and no barrier was calculated, so a member with no remark on a lower product may be only metastable too. Members can also differ in their cell, as each one's coverage shows, and unlike surfaces in their slab's thickness and in how fully they're ended."], "members": [{"member": "BF3", "note": "0.7 per nm²; no bond to the surface; its class is unchecked against measurements", "r²SCAN+rVV10": -0.26, "rev-vdW-DF2": -0.21, "RPBE-D3": -0.19, "HSE06-D3": -0.26, "ωB97M-V": -0.26}, {"member": "NF3", "note": "0.7 per nm²; no bond to the surface; its class is unchecked against measurements", "r²SCAN+rVV10": -0.17, "rev-vdW-DF2": -0.15, "RPBE-D3": -0.11, "HSE06-D3": -0.16, "ωB97M-V": -0.19}, {"member": "ClF3", "note": "0.7 per nm²; no bond to the surface; its class is unchecked against measurements", "r²SCAN+rVV10": -0.38, "rev-vdW-DF2": -0.39, "RPBE-D3": -0.33, "HSE06-D3": -0.32, "ωB97M-V": -0.21}], "agreement": {"margin": 0.05, "all methods": {"on_each_member's_sign": {"agree": 3, "disagree": 0}, "on_each_pair's_order": {"agree": 1, "disagree": 0, "too_close_to_tell": 2}}, "rev-vdW-DF2 against r²SCAN+rVV10": {"on_each_member's_sign": {"agree": 3, "disagree": 0}, "on_each_pair's_order": {"agree": 3, "disagree": 0}, "mean_difference": 0.02, "mean_absolute_difference_as_percent_of_the_mean_size": 9.9, "mean_absolute_difference_in_changes_between_members_as_percent_of_their_mean_size": 28.6}, "RPBE-D3 against r²SCAN+rVV10": {"on_each_member's_sign": {"agree": 3, "disagree": 0}, "on_each_pair's_order": {"agree": 3, "disagree": 0}, "mean_difference": 0.06, "mean_absolute_difference_as_percent_of_the_mean_size": 22.2, "mean_absolute_difference_in_changes_between_members_as_percent_of_their_mean_size": 9.5}, "HSE06-D3 against r²SCAN+rVV10": {"on_each_member's_sign": {"agree": 3, "disagree": 0}, "on_each_pair's_order": {"agree": 3, "disagree": 0}, "mean_difference": 0.0233, "mean_absolute_difference_as_percent_of_the_mean_size": 8.6, "mean_absolute_difference_in_changes_between_members_as_percent_of_their_mean_size": 28.6}, "ωB97M-V against r²SCAN+rVV10": {"on_each_member's_sign": {"agree": 3, "disagree": 0}, "on_each_pair's_order": {"agree": 1, "disagree": 0, "too_close_to_tell": 2}, "mean_difference": 0.05, "mean_absolute_difference_as_percent_of_the_mean_size": 23.5, "mean_absolute_difference_in_changes_between_members_as_percent_of_their_mean_size": 90.5}}}]}